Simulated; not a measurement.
{"formula": "Rh3ZnGa2", "space_group": "P-3m1", "property": "Bader charges", "method": {"name": "r²SCAN, with Bader's analysis of the density", "program": "our DFT code", "known_error": "In our tests on over 100 crystals, our DFT code's and VASP's mean charges of an element differed by 0.01 e in the median, and by about 0.3 e at most, in perchlorates, where our DFT code's match a calculation with all the electrons."}, "notes": ["A Bader charge is not an oxidation state: in a salt it's usually smaller, and in an alloy it also counts how the atoms share the space.", "Our own script averages the atoms' charges, and gives any maximum of the density on a bond between two like atoms of a non-metal or metalloid to those atoms.", "Electrons between the atoms, as in an electride, count as an atom's unless the density has a maximum there."], "caution": "The crystal's structure or ground state is in some doubt; see the notes after the results.", "values": {"mean_charges_e": {"Rh": -0.61, "Zn": 0.53, "Ga": 0.66}, "mean_basin_volumes_Å3": {"Rh": 16.2, "Zn": 10.2, "Ga": 10.8}}, "structure": {"cell": {"a": 4.228, "c": 5.188}, "sites": [["Rh", "1a", 0, 0, 0], ["Rh", "2d", "1/3", "2/3", 0.3255], ["Zn", "1b", 0, 0, 0.5], ["Ga", "2d", "1/3", "2/3", 0.8232]], "relaxed_in": "r²SCAN", "starting_structure": "a guess, made by putting other elements into another crystal's structure, and relaxing or resizing it with learned potentials"}, "ground_state": {"method": "r²SCAN", "program": "our DFT code", "energy_above_hull_meV_per_atom": 0, "magnetic_order": "none"}, "notes_on_the_results": {"notes": ["The remaining notes are on the crystal's structure and ground state.", "Learned potentials relaxed some other structures of this formula and put them higher, and DFT didn't calculate them, so one may still be lower."]}, "run_times": {"this_property": ["Our DFT code, r²SCAN single point with Bader charges (6 atoms, 1,152 k-points): 17 s on 4 vCPUs (AMD EPYC)."]}}